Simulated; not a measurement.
{"material": "I4/mmm Sr₄P₂O(001) on I-42d CuBSe₂(101)", "family": "junctions of semiconductors and insulators", "design": {"substrate": "CuBSe2", "film": "Sr4P2O", "fit": 1}, "method": "One abrupt interface between two stoichiometric slabs in vacuum, at 0 K, with the film strained to the substrate. Indices are on the axes of each space group's standard setting. Each crystal was relaxed beforehand in r²SCAN+rVV10 in VASP. The learned potential PET-MAD ranked its faces and endings, and with D3 chose the arrangement, and but for magnetic metals and some other magnets set the film's thinning and inner displacements and each slab's far face, which DFT holds as they are. r²SCAN+rVV10 in our DFT code (PAW, 480 eV, dipole correction) relaxed up to 6 Å on each side of the interface, and the same atoms of each slab alone, for up to three pairs of endings. The values are those of the pair with the highest work of separation less the cost of its two cuts, which is the potential's less what the bare slabs gain in DFT. Band edges are those of the unstrained bulk crystals in HSE06, plus any spin–orbit shift from r²SCAN in VASP, lined up by the atoms' potentials in each slab's middle, and followed to the interface along any field there.", "check_against_measurements": {"summary": "The valence offsets were compared with published measurements on 103 pairs, whatever face was measured, and the conduction offsets on 40, many of them derived from measured gaps. They were 0.91 and 0.93 eV off (root mean square). Half of the valence offsets were within 0.38 eV, but 19 missed by over 1 eV, and the worst by 3.9 eV. Sorted afterwards, those with a face that is said to be made neutral by a partly filled plane, or with a warning of a field, did no better than predicting no change, and those with a gap of over 6 eV were about 1.2 eV off. The work and the dipole are unchecked. About a fifth of the library was added after this comparison: most of its magnets, ordered alloys and semimetals, every crystal of over 24 atoms, and those with Pr, Nd or a noble gas.", "properties": {"valence offset": {"bar": "missed, with a mean error in a change of 0.92 eV, against a bar of 0.35 and 1.76 for predicting no change", "least_change_taken_as_resolved": "0.95 eV"}, "conduction offset": {"bar": "missed, with a mean error in a change of 0.70 eV, against a bar of 0.35 and 1.42 for predicting no change", "least_change_taken_as_resolved": "0.95 eV"}}}, "known_limit": "Our DFT code often warns that a k-mesh, which is shifted off Γ, lacks the crystal's symmetry. For 107 bulk crystals with that warning, the HSE06 gaps were within 0.1 eV of VASP's. Its effect on the slabs is untested.", "warnings": ["Nothing tests how far the two crystals would react in time, or whether this interface could be grown. Other faces, endings or oxygen contents can give very different values."], "caution": "Some of these results are doubtful; see the notes after them.", "substrate": {"formula": "CuBSe2", "space_group": "I-42d", "lattice_lengths_A": [5.273, 5.273, 9.643], "face": "(101)", "cells_in_the_ending": 1, "outer_planes_before_relaxing": "Cu, Se at 0.6 Å, Cu at 1.2 Å, Se at 1.9 Å", "on_the_relaxed_bare_face": "each element's outermost atom lies at a depth of 0.0 Å for Se, 0.3 Å for Cu and 1.9 Å for B", "hse06_gap_eV": 2.34, "r2scan_rvv10_gap_without_spin_orbit_coupling_eV": 1.66, "spin_orbit_coupling_included": true, "bare_ionisation_energy_eV": 5.24, "bare_electron_affinity_eV": 2.9}, "film": {"formula": "Sr4P2O", "space_group": "I4/mmm", "lattice_lengths_A": [4.796, 4.796, 15.947], "face": "(001)", "cells_in_the_ending": 1, "outer_planes_before_relaxing": "Sr, P at 0.6 Å, Sr₂O at 2.8 Å", "on_the_relaxed_bare_face": "each element's outermost atom lies at a depth of 0.0 Å for Sr, 0.6 Å for P and 2.5 Å for O", "note": "The lattice lengths are the unstrained crystal's, and the bare levels the strained film's.", "hse06_gap_eV": 1.91, "r2scan_rvv10_gap_without_spin_orbit_coupling_eV": 1.52, "spin_orbit_coupling_included": true, "bare_ionisation_energy_eV": 3.8, "bare_electron_affinity_eV": 1.9}, "fit": "5 cells of Sr₄P₂O(001) on 4 of CuBSe₂(101), with [120] along [010], in 115.9 Å² and 233 atoms; the film is strained by +2.5% and −1.7% in the plane and −0.1% along its normal", "values": {"valence_offset_eV": 0.58, "conduction_offset_eV": 0.14, "work_of_separation_J_per_m2": 1.32, "shortest_distance_across_A": 2.1, "interface_dipole_eV": -0.86, "alignment": "between types I and II, as the two conduction edges are nearly level"}, "standard_errors": {}, "definitions": {"valence_offset_eV": "The film's valence edge less the substrate's.", "conduction_offset_eV": "The film's conduction edge less the substrate's.", "work_of_separation_J_per_m2": "The energy to part the interface into two relaxed slabs, with the film still strained.", "shortest_distance_across_A": "The shortest distance between an atom of the substrate and one of the film.", "interface_dipole_eV": "How far joining raises the film's levels against the substrate's, from where a common vacuum level puts them."}, "search": ["the learned potential PET-MAD, with D3's dispersion, relaxed 32 placings of 2 pairs of endings, and has a work of separation of 1.47 J/m² for this one", "CuBSe₂ ends, before relaxing and in one cell of its face, in Cu, Se at 0.6 Å, Cu at 1.2 Å, Se at 1.9 Å", "Sr₄P₂O ends, before relaxing and in one cell of its face, in Sr, P at 0.6 Å, Sr₂O at 2.8 Å"], "other_endings": ["in the same DFT with CuBSe₂ ending in Se, B at 0.4 Å, Se at 0.9 Å, B at 1.5 Å, which ranks 0.57 J/m² behind: valence offset +0.20 eV, conduction offset −0.24 eV, dipole −1.74 eV and work of separation 0.75 J/m², with a bare ionisation energy of 5.74 eV for CuBSe₂ and P–B nearest across (its joined cell's furthest atom, of B, moved 1.09 Å; less sure, for the start of a reaction or of mixing)"], "bonding": "shortest distance across 2.10 Å (P–Cu, the film's atom first); contacts within 1.17 times their covalent radii and 0.7 Å of both atoms' shortest: P–Cu 3.5 per nm² at 2.10–2.22 Å, Sr–Se 7.8 per nm² at 2.90–3.67 Å, Sr–Cu 2.6 per nm² at 3.36–3.66 Å", "structure": {"cell_A": [[-10.547, 0.0, 0.0], [0.0, -10.991, 0.0], [0.0, 0.0, 56.0]], "symbols": "Se B Se B Se Cu Se Cu Se B Se B Se Cu Se Cu Se B Se B Se Cu Se Cu Se B Se B Se Cu Se Cu Se B Se B Se Cu Se Cu Se B Se B Se Cu Se Cu Se B Se B Se Cu Se Cu Se B Se B Se Cu Se Cu Se B Se B Se Cu Se Cu Se B Se B Se Cu Se Cu Se B Se B Se Cu Se Cu Se B Se B Se Cu Se Cu Se B Se B Se Cu Se Cu Se B Se B Se Cu Se Cu Se B Se B Se Cu Se Cu Se B Se B Se Cu Se Cu Sr P Sr Sr O P Sr Sr P Sr Sr O P Sr Sr P Sr Sr O P Sr Sr P Sr Sr O P Sr Sr P Sr Sr O P Sr Sr P Sr Sr O P Sr Sr P Sr Sr O P Sr Sr P Sr Sr O P Sr Sr P Sr Sr O P Sr Sr P Sr Sr O P Sr Sr P Sr Sr O P Sr Sr P Sr Sr O P Sr Sr P Sr Sr O P Sr Sr P Sr Sr O P Sr Sr P Sr Sr O P Sr", "substrate_atoms": 128, "positions_from_the_learned_potential_A": [[-3.99, -4.97, 7.57], [-4.98, -3.5, 8.46], [-4.18, -1.68, 8.27], [-2.64, -5.58, 8.99], [-6.67, -3.86, 9.39], [-2.69, -2.02, 10.12], [-1.07, -0.43, 10.74], [-5.27, -4.21, 11.28], [-3.96, -2.4, 12.09], [-5.28, -0.84, 12.47], [-6.83, -4.64, 13.04], [-2.64, -2.94, 13.61], [-1.32, -1.37, 13.98], [-5.27, -5.06, 14.77], [-3.71, -3.37, 15.35], [-5.27, -1.68, 15.93], [-6.59, -5.37, 16.72], [-2.64, -3.8, 17.08], [-1.56, -2.1, 17.66], [-2.64, -0.41, 18.24], [-3.96, -4.34, 18.61], [-5.27, -2.53, 19.4], [-3.73, -0.82, 19.98], [-2.7, -4.7, 20.61], [-6.64, -2.83, 21.24], [-2.64, -1.29, 21.68], [-4.27, -5.07, 22.35], [-5.37, -3.32, 22.77], [-3.89, -1.91, 23.22], [-7.8, -5.3, 23.94], [-6.38, -3.51, 24.5], [-2.71, -4.46, 25.85], [-1.35, -10.47, 7.57], [-2.35, -9.0, 8.46], [-1.55, -7.18, 8.27], [-0.01, -0.08, 8.99], [-4.04, -9.36, 9.39], [-0.06, -7.52, 10.12], [-8.98, -5.92, 10.74], [-2.63, -9.7, 11.28], [-1.32, -7.89, 12.09], [-2.64, -6.33, 12.47], [-4.2, -10.13, 13.04], [0.0, -8.44, 13.61], [-9.23, -6.87, 13.98], [-2.64, -10.56, 14.77], [-1.08, -8.87, 15.35], [-2.64, -7.18, 15.93], [-3.96, -10.86, 16.72], [0.0, -9.29, 17.08], [-9.47, -7.6, 17.66], [0.0, -5.91, 18.24], [-1.32, -9.83, 18.61], [-2.64, -8.03, 19.4], [-1.09, -6.34, 20.02], [-0.05, -10.15, 20.59], [-3.99, -8.3, 21.28], [-0.01, -6.8, 21.76], [-1.61, -10.57, 22.32], [-2.75, -8.84, 22.83], [-1.31, -7.4, 23.34], [-5.0, -10.89, 23.46], [-3.78, -9.26, 24.51], [-0.55, -8.74, 25.4], [-9.26, -4.97, 7.57], [-10.26, -3.5, 8.46], [-9.46, -1.68, 8.27], [-7.92, -5.58, 8.99], [-1.4, -3.86, 9.39], [-7.97, -2.02, 10.12], [-6.34, -0.43, 10.74], [-10.54, -4.21, 11.28], [-9.23, -2.4, 12.09], [-0.0, -0.84, 12.47], [-1.56, -4.64, 13.04], [-7.91, -2.94, 13.61], [-6.59, -1.37, 13.98], [-0.0, -5.06, 14.77], [-8.99, -3.37, 15.35], [-0.0, -1.68, 15.93], [-1.32, -5.37, 16.72], [-7.91, -3.8, 17.08], [-6.83, -2.1, 17.66], [-7.91, -0.41, 18.24], [-9.23, -4.34, 18.61], [0.0, -2.53, 19.4], [-9.02, -0.83, 19.97], [-7.98, -4.68, 20.6], [-1.36, -2.85, 21.25], [-7.95, -1.29, 21.68], [-9.53, -5.08, 22.35], [-0.11, -3.35, 22.79], [-9.29, -1.81, 23.21], [-2.34, -5.33, 23.64], [-0.87, -3.63, 24.69], [-8.82, -3.25, 25.37], [-6.63, -10.47, 7.57], [-7.62, -9.0, 8.46], [-6.82, -7.18, 8.27], [-5.28, -0.08, 8.99], [-9.31, -9.36, 9.39], [-5.33, -7.52, 10.12], [-3.71, -5.92, 10.74], [-7.91, -9.7, 11.28], [-6.59, -7.89, 12.09], [-7.91, -6.33, 12.47], [-9.47, -10.13, 13.04], [-5.27, -8.44, 13.61], [-3.96, -6.87, 13.98], [-7.91, -10.56, 14.77], [-6.35, -8.87, 15.35], [-7.91, -7.18, 15.93], [-9.23, -10.86, 16.72], [-5.27, -9.29, 17.08], [-4.2, -7.6, 17.66], [-5.27, -5.91, 18.24], [-6.59, -9.83, 18.61], [-7.91, -8.03, 19.4], [-6.37, -6.32, 19.99], [-5.32, -10.15, 20.61], [-9.26, -8.33, 21.31], [-5.28, -6.75, 21.72], [-6.95, -10.58, 22.31], [-8.02, -8.83, 22.87], [-6.63, -7.31, 23.23], [-10.33, -10.72, 23.77], [-8.81, -9.14, 24.73], [-6.85, -6.98, 25.59], [-1.72, -1.58, 48.43], [-0.66, -9.3, 47.87], [-10.15, -0.49, 45.71], [-2.77, -10.38, 45.74], [-1.71, -1.59, 45.84], [-0.66, -9.28, 43.52], [-1.71, -1.59, 42.88], [-0.66, -9.28, 40.49], [-10.15, -5.99, 39.85], [-2.77, -10.38, 37.7], [-10.15, -0.49, 37.7], [-0.66, -9.28, 37.7], [-1.71, -1.59, 35.55], [-0.66, -9.28, 34.91], [-1.71, -1.59, 32.52], [-0.66, -9.28, 31.88], [-10.14, -0.48, 29.37], [-2.76, -10.4, 29.74], [-1.64, -1.56, 30.03], [-0.93, -9.14, 27.54], [-10.09, -5.94, 26.85], [-3.82, -8.17, 48.43], [-2.77, -4.9, 47.87], [-1.71, -7.09, 45.71], [-4.88, -5.99, 45.74], [-3.82, -8.19, 45.84], [-2.77, -4.89, 43.52], [-3.82, -8.19, 42.88], [-2.77, -4.89, 40.49], [-1.71, -1.59, 39.85], [-4.88, -5.99, 37.7], [-1.71, -7.09, 37.7], [-2.77, -4.89, 37.7], [-3.82, -8.18, 35.55], [-2.77, -4.89, 34.91], [-3.82, -8.19, 32.52], [-2.77, -4.89, 31.88], [-1.69, -7.11, 29.83], [-4.89, -6.01, 30.0], [-3.86, -8.2, 29.81], [-2.89, -5.04, 27.88], [-2.39, -0.7, 25.86], [-8.04, -10.37, 48.43], [-6.99, -7.1, 47.87], [-5.93, -9.29, 45.71], [-9.1, -8.18, 45.74], [-8.04, -10.38, 45.84], [-6.99, -7.09, 43.52], [-8.04, -10.38, 42.88], [-6.99, -7.09, 40.49], [-5.93, -3.79, 39.85], [-9.1, -8.19, 37.7], [-5.93, -9.28, 37.7], [-6.99, -7.09, 37.7], [-8.04, -10.38, 35.55], [-6.99, -7.09, 34.91], [-8.04, -10.38, 32.52], [-6.98, -7.09, 31.88], [-5.97, -9.38, 29.57], [-9.09, -8.23, 29.62], [-8.09, -10.4, 30.03], [-6.91, -6.91, 27.74], [-5.81, -4.05, 27.27], [-10.15, -5.97, 48.43], [-9.1, -2.7, 47.87], [-8.04, -4.89, 45.71], [-0.66, -3.79, 45.74], [-10.15, -5.99, 45.84], [-9.1, -2.69, 43.52], [-10.15, -5.99, 42.88], [-9.1, -2.69, 40.49], [-8.04, -10.38, 39.85], [-0.66, -3.79, 37.7], [-8.04, -4.89, 37.7], [-9.09, -2.69, 37.7], [-10.15, -5.99, 35.55], [-9.1, -2.69, 34.91], [-10.15, -5.99, 32.52], [-9.09, -2.69, 31.88], [-8.06, -4.87, 29.84], [-0.64, -3.73, 29.65], [-10.14, -5.98, 29.58], [-8.86, -2.8, 27.56], [-7.18, -0.64, 25.74], [-5.93, -3.78, 48.43], [-4.88, -0.5, 47.87], [-3.82, -2.69, 45.71], [-6.99, -1.59, 45.74], [-5.93, -3.79, 45.84], [-4.88, -0.49, 43.52], [-5.93, -3.79, 42.88], [-4.88, -0.49, 40.49], [-3.82, -8.18, 39.85], [-6.99, -1.59, 37.7], [-3.82, -2.69, 37.7], [-4.88, -0.49, 37.7], [-5.93, -3.79, 35.55], [-4.88, -0.49, 34.91], [-5.93, -3.79, 32.52], [-4.88, -0.49, 31.88], [-3.77, -2.61, 29.72], [-6.98, -1.57, 29.78], [-5.89, -3.79, 29.89], [-4.85, -0.58, 27.63], [-3.81, -7.86, 27.08]], "relaxed_positions_A": [[-3.99, -4.97, 7.57], [-4.98, -3.5, 8.46], [-4.18, -1.68, 8.27], [-2.64, -5.58, 8.99], [-6.67, -3.86, 9.39], [-2.69, -2.02, 10.12], [-1.07, -0.43, 10.74], [-5.27, -4.21, 11.28], [-3.96, -2.4, 12.09], [-5.28, -0.84, 12.47], [-6.83, -4.64, 13.04], [-2.64, -2.94, 13.61], [-1.32, -1.37, 13.98], [-5.27, -5.06, 14.77], [-3.71, -3.37, 15.35], [-5.27, -1.68, 15.93], [-6.59, -5.37, 16.72], [-2.64, -3.8, 17.08], [-1.56, -2.1, 17.66], [-2.64, -0.41, 18.24], [-3.96, -4.34, 18.61], [-5.27, -2.53, 19.4], [-3.73, -0.82, 19.97], [-2.71, -4.7, 20.62], [-6.63, -2.83, 21.25], [-2.65, -1.3, 21.69], [-4.26, -5.08, 22.37], [-5.38, -3.33, 22.8], [-3.9, -1.92, 23.22], [-7.81, -5.29, 23.97], [-6.4, -3.49, 24.52], [-2.48, -4.49, 25.94], [-1.35, -10.47, 7.57], [-2.35, -9.0, 8.46], [-1.55, -7.18, 8.27], [-0.01, -0.08, 8.99], [-4.04, -9.36, 9.39], [-0.06, -7.52, 10.12], [-8.98, -5.92, 10.74], [-2.63, -9.7, 11.28], [-1.32, -7.89, 12.09], [-2.64, -6.33, 12.47], [-4.2, -10.13, 13.04], [0.0, -8.44, 13.61], [-9.23, -6.87, 13.98], [-2.64, -10.56, 14.77], [-1.08, -8.87, 15.35], [-2.64, -7.18, 15.93], [-3.96, -10.86, 16.72], [0.0, -9.29, 17.08], [-9.47, -7.6, 17.66], [0.0, -5.91, 18.24], [-1.32, -9.83, 18.61], [-2.64, -8.03, 19.4], [-1.09, -6.34, 20.01], [-0.06, -10.16, 20.61], [-3.98, -8.3, 21.28], [-0.02, -6.8, 21.75], [-1.63, -10.58, 22.33], [-2.76, -8.83, 22.85], [-1.31, -7.4, 23.33], [-5.01, -10.9, 23.47], [-3.8, -9.24, 24.51], [-0.52, -8.83, 25.4], [-9.26, -4.97, 7.57], [-10.26, -3.5, 8.46], [-9.46, -1.68, 8.27], [-7.92, -5.58, 8.99], [-1.4, -3.86, 9.39], [-7.97, -2.02, 10.12], [-6.34, -0.43, 10.74], [-10.54, -4.21, 11.28], [-9.23, -2.4, 12.09], [-0.0, -0.84, 12.47], [-1.56, -4.64, 13.04], [-7.91, -2.94, 13.61], [-6.59, -1.37, 13.98], [0.0, -5.06, 14.77], [-8.99, -3.37, 15.35], [0.0, -1.68, 15.93], [-1.32, -5.37, 16.72], [-7.91, -3.8, 17.08], [-6.83, -2.1, 17.66], [-7.91, -0.41, 18.24], [-9.23, -4.34, 18.61], [0.0, -2.53, 19.4], [-9.02, -0.82, 19.95], [-7.98, -4.68, 20.6], [-1.36, -2.86, 21.25], [-7.95, -1.29, 21.67], [-9.52, -5.09, 22.36], [-0.1, -3.33, 22.78], [-9.26, -1.8, 23.18], [-2.36, -5.33, 23.7], [-0.83, -3.53, 24.68], [-8.96, -3.41, 25.48], [-6.63, -10.47, 7.57], [-7.62, -9.0, 8.46], [-6.82, -7.18, 8.27], [-5.28, -0.08, 8.99], [-9.31, -9.36, 9.39], [-5.33, -7.52, 10.12], [-3.71, -5.92, 10.74], [-7.91, -9.7, 11.28], [-6.59, -7.89, 12.09], [-7.91, -6.33, 12.47], [-9.47, -10.13, 13.04], [-5.27, -8.44, 13.61], [-3.96, -6.87, 13.98], [-7.91, -10.56, 14.77], [-6.35, -8.87, 15.35], [-7.91, -7.18, 15.93], [-9.23, -10.86, 16.72], [-5.27, -9.29, 17.08], [-4.2, -7.6, 17.66], [-5.27, -5.91, 18.24], [-6.59, -9.83, 18.61], [-7.91, -8.03, 19.4], [-6.36, -6.32, 19.99], [-5.31, -10.15, 20.61], [-9.27, -8.34, 21.3], [-5.28, -6.75, 21.73], [-6.93, -10.58, 22.3], [-8.02, -8.83, 22.86], [-6.64, -7.31, 23.23], [-10.31, -10.71, 23.74], [-8.8, -9.15, 24.71], [-6.81, -7.02, 25.58], [-1.7, -1.62, 48.45], [-0.64, -9.33, 47.89], [-10.13, -0.53, 45.74], [-2.75, -10.42, 45.76], [-1.7, -1.63, 45.87], [-0.64, -9.32, 43.55], [-1.7, -1.63, 42.91], [-0.64, -9.32, 40.52], [-10.13, -6.03, 39.88], [-2.75, -10.42, 37.73], [-10.13, -0.53, 37.73], [-0.64, -9.32, 37.73], [-1.7, -1.63, 35.58], [-0.64, -9.32, 34.94], [-1.7, -1.63, 32.55], [-0.64, -9.32, 31.91], [-10.12, -0.52, 29.42], [-2.75, -10.44, 29.8], [-1.63, -1.6, 30.06], [-0.9, -9.18, 27.55], [-10.07, -6.06, 27.0], [-3.81, -8.21, 48.45], [-2.75, -4.94, 47.89], [-1.7, -7.13, 45.74], [-4.86, -6.03, 45.76], [-3.81, -8.23, 45.87], [-2.75, -4.93, 43.55], [-3.81, -8.22, 42.91], [-2.75, -4.93, 40.52], [-1.7, -1.63, 39.88], [-4.86, -6.03, 37.73], [-1.7, -7.12, 37.73], [-2.75, -4.93, 37.73], [-3.81, -8.22, 35.58], [-2.75, -4.93, 34.94], [-3.81, -8.22, 32.55], [-2.75, -4.93, 31.91], [-1.68, -7.15, 29.89], [-4.88, -6.05, 30.03], [-3.85, -8.23, 29.8], [-2.88, -5.09, 27.91], [-2.4, -0.66, 25.92], [-8.03, -10.41, 48.45], [-6.97, -7.14, 47.89], [-5.92, -9.32, 45.74], [-9.08, -8.22, 45.76], [-8.02, -10.42, 45.87], [-6.97, -7.12, 43.55], [-8.03, -10.42, 42.91], [-6.97, -7.13, 40.52], [-5.91, -3.83, 39.88], [-9.08, -8.22, 37.73], [-5.92, -9.32, 37.73], [-6.97, -7.12, 37.73], [-8.02, -10.42, 35.58], [-6.97, -7.13, 34.94], [-8.02, -10.42, 32.55], [-6.97, -7.12, 31.91], [-5.96, -9.41, 29.62], [-9.07, -8.28, 29.71], [-8.07, -10.44, 30.06], [-6.91, -6.95, 27.73], [-5.8, -4.05, 27.3], [-10.14, -6.01, 48.45], [-9.08, -2.74, 47.89], [-8.03, -4.93, 45.74], [-0.64, -3.83, 45.76], [-10.13, -6.03, 45.87], [-9.08, -2.73, 43.55], [-10.14, -6.03, 42.91], [-9.08, -2.73, 40.52], [-8.02, -10.42, 39.88], [-0.64, -3.83, 37.73], [-8.02, -4.93, 37.73], [-9.08, -2.73, 37.73], [-10.13, -6.03, 35.58], [-9.08, -2.73, 34.94], [-10.13, -6.03, 32.55], [-9.08, -2.73, 31.91], [-8.04, -4.9, 29.89], [-0.63, -3.76, 29.7], [-10.13, -6.03, 29.57], [-8.81, -2.84, 27.62], [-7.25, -0.68, 25.85], [-5.92, -3.81, 48.45], [-4.86, -0.54, 47.89], [-3.81, -2.73, 45.74], [-6.97, -1.63, 45.76], [-5.92, -3.83, 45.87], [-4.86, -0.53, 43.55], [-5.92, -3.83, 42.91], [-4.86, -0.53, 40.52], [-3.8, -8.22, 39.88], [-6.97, -1.63, 37.73], [-3.81, -2.73, 37.73], [-4.86, -0.53, 37.73], [-5.92, -3.83, 35.58], [-4.86, -0.53, 34.94], [-5.92, -3.83, 32.55], [-4.86, -0.53, 31.91], [-3.75, -2.65, 29.77], [-6.97, -1.61, 29.84], [-5.88, -3.82, 29.9], [-4.85, -0.61, 27.65], [-3.79, -7.93, 27.16]], "largest_force_eV_per_A": 0.051}, "notes_on_the_results": {"warnings": ["The joined cell has rearranged, moving an atom of Cu in CuBSe₂ by 2.5 Å and an atom of Sr in Sr₄P₂O by 1.8 Å, and another search could end elsewhere.", "The crystals have begun to react or mix, and the values include that. These atoms have lost at least half of their shortest bonds to their own crystal, and are bonded to the other: 1 Cu of CuBSe₂ (from Se to P) and 2 Sr of Sr₄P₂O (from O to Se)."]}, "run_times": ["structure search with the learned potential PET-MAD and D3 (233 atoms): 554 s on 16 vCPUs (AMD EPYC).", "r²SCAN+rVV10 potentials and edges of a bulk crystal in our DFT code, 2 runs (7 to 8 atoms): 6 to 9 s each on 16 vCPUs (AMD EPYC).", "HSE06 band edges of a bulk crystal in our DFT code, 2 runs (7 to 8 atoms): 9 to 15 s each on 16 vCPUs (AMD EPYC).", "r²SCAN+rVV10 relaxation of a slab in our DFT code, 5 runs (105 to 233 atoms): 109 to 1,522 s each on 16 vCPUs (AMD EPYC, Intel Xeon).", "r²SCAN+rVV10 single point of a slab in our DFT code, 5 runs (105 to 233 atoms): 57 to 395 s each on 16 vCPUs (AMD EPYC, Intel Xeon)."]}